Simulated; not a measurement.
{"series": "Wet etching by F⁻, with 3 further water molecules: Ge–GeH₃, with F or GeH₃ on the centre", "what_changes": "the number of GeH₃ groups on the centre", "about": "These values are gathered from the members' own records, and the series may have further members that aren't given here. A pair of members is compared in the methods that have both. The methods disagree on it if two put it in opposite orders, each by more than any stated margin, and it's otherwise too close to tell if one is within that margin. Signs are counted likewise. A percentage is null where the mean size is within the margin. Agreement between methods doesn't show that they're right.", "quantities": [{"quantity": "the free-energy barrier at 25 °C, in kJ/mol, as the largest rise from the separate reactants, their complex or an intermediate", "methods_and_checks": ["Each cluster is a free molecule, whose name gives the bond that breaks after a dash, or as atoms 1 and 2 of its SMILES, and one step's rate isn't a film's etch rate. The functionals' values are def2-TZVPD single points by PySCF 2.15.1, in SMD water unless another continuum is named, on B3LYP-D4's structures, which a learned potential proposed, and with B3LYP-D4's vibrations. Any CCSD(T) is Psi4 1.11's DLPNO, with MP2's correction to the basis limit and ωB97M-V's solvation. The separate reactants are the cluster alone, and the etchant with its waters, each at 1 mol/L but for water, which is pure. Every method's barrier is along the path whose top is the lowest found by ωB97M-V, though it may start from a minimum beside that path, and every method's highest free energy is on that same path, which needn't be the lowest by the other methods. These calculations missed their check against measurements. ωB97M-V's barriers are 13 kJ/mol (17%) off on average for molecules in water, and order 49 of 53 clearly different pairs rightly, but its differences are about as far off as the measured ones are large. Against films' etch rates it's 27 kJ/mol (30%) off for Si, Ge and their compounds, and 44 (54%) too low for metals' oxides. It orders only 24 of 35 clear pairs of films rightly, and wrongly makes nitride faster than silica in dilute HF, and Ge slower than Si in H₂O₂."], "members": [{"member": "GeF₃–GeH₃", "note": "Associative.", "ωB97M-V": 145.2, "PBE0-D3(BJ)": 138.3, "r²SCAN-D4": 128.0, "LC-ωPBE-D3(BJ)": 154.1, "ωB97M-V in C-PCM": 141.2}, {"member": "Ge(GeH₃)F₂–GeH₃", "note": "Associative. Its record lists a doubt.", "ωB97M-V": 124.6, "PBE0-D3(BJ)": 132.5, "r²SCAN-D4": 117.2, "LC-ωPBE-D3(BJ)": 148.3, "ωB97M-V in C-PCM": 110.6}, {"member": "Ge(GeH₃)₂F–GeH₃", "note": "Associative. Its record lists a doubt.", "ωB97M-V": 131.0, "PBE0-D3(BJ)": 135.9, "r²SCAN-D4": 119.2, "LC-ωPBE-D3(BJ)": 148.0, "ωB97M-V in C-PCM": 115.2}, {"member": "Ge(GeH₃)₃–GeH₃", "note": "Direct.", "ωB97M-V": 169.9, "PBE0-D3(BJ)": 178.3, "r²SCAN-D4": 160.7, "LC-ωPBE-D3(BJ)": 185.8, "ωB97M-V in C-PCM": 164.6}], "agreement": {"margin": 4.0, "all methods": {"on_each_member's_sign": {"agree": 4, "disagree": 0}, "on_each_pair's_order": {"agree": 4, "disagree": 0, "too_close_to_tell": 2}}, "PBE0-D3(BJ) against ωB97M-V": {"on_each_member's_sign": {"agree": 4, "disagree": 0}, "on_each_pair's_order": {"agree": 4, "disagree": 0, "too_close_to_tell": 2}, "mean_difference": 3.58, "mean_absolute_difference_as_percent_of_the_mean_size": 4.9, "mean_absolute_difference_in_changes_between_members_as_percent_of_their_mean_size": 32.6}, "r²SCAN-D4 against ωB97M-V": {"on_each_member's_sign": {"agree": 4, "disagree": 0}, "on_each_pair's_order": {"agree": 5, "disagree": 0, "too_close_to_tell": 1}, "mean_difference": -11.4, "mean_absolute_difference_as_percent_of_the_mean_size": 8.0, "mean_absolute_difference_in_changes_between_members_as_percent_of_their_mean_size": 21.3}, "LC-ωPBE-D3(BJ) against ωB97M-V": {"on_each_member's_sign": {"agree": 4, "disagree": 0}, "on_each_pair's_order": {"agree": 5, "disagree": 0, "too_close_to_tell": 1}, "mean_difference": 16.4, "mean_absolute_difference_as_percent_of_the_mean_size": 11.5, "mean_absolute_difference_in_changes_between_members_as_percent_of_their_mean_size": 30.3}, "ωB97M-V in C-PCM against ωB97M-V": {"on_each_member's_sign": {"agree": 4, "disagree": 0}, "on_each_pair's_order": {"agree": 6, "disagree": 0}, "mean_difference": -9.78, "mean_absolute_difference_as_percent_of_the_mean_size": 6.9, "mean_absolute_difference_in_changes_between_members_as_percent_of_their_mean_size": 29.4}}}, {"quantity": "the path's highest free energy above the separate reactants at 25 °C, in kJ/mol", "methods_and_checks": ["Each cluster is a free molecule, whose name gives the bond that breaks after a dash, or as atoms 1 and 2 of its SMILES, and one step's rate isn't a film's etch rate. The functionals' values are def2-TZVPD single points by PySCF 2.15.1, in SMD water unless another continuum is named, on B3LYP-D4's structures, which a learned potential proposed, and with B3LYP-D4's vibrations. Any CCSD(T) is Psi4 1.11's DLPNO, with MP2's correction to the basis limit and ωB97M-V's solvation. The separate reactants are the cluster alone, and the etchant with its waters, each at 1 mol/L but for water, which is pure. Every method's barrier is along the path whose top is the lowest found by ωB97M-V, though it may start from a minimum beside that path, and every method's highest free energy is on that same path, which needn't be the lowest by the other methods. These calculations missed their check against measurements. ωB97M-V's barriers are 13 kJ/mol (17%) off on average for molecules in water, and order 49 of 53 clearly different pairs rightly, but its differences are about as far off as the measured ones are large. Against films' etch rates it's 27 kJ/mol (30%) off for Si, Ge and their compounds, and 44 (54%) too low for metals' oxides. It orders only 24 of 35 clear pairs of films rightly, and wrongly makes nitride faster than silica in dilute HF, and Ge slower than Si in H₂O₂."], "members": [{"member": "GeF₃–GeH₃", "ωB97M-V": 135.7, "PBE0-D3(BJ)": 135.8, "r²SCAN-D4": 112.7, "LC-ωPBE-D3(BJ)": 150.6, "ωB97M-V in C-PCM": 116.0}, {"member": "Ge(GeH₃)F₂–GeH₃", "ωB97M-V": 124.6, "PBE0-D3(BJ)": 132.5, "r²SCAN-D4": 117.2, "LC-ωPBE-D3(BJ)": 148.3, "ωB97M-V in C-PCM": 110.6}, {"member": "Ge(GeH₃)₂F–GeH₃", "ωB97M-V": 131.0, "PBE0-D3(BJ)": 135.9, "r²SCAN-D4": 119.2, "LC-ωPBE-D3(BJ)": 148.0, "ωB97M-V in C-PCM": 115.2}, {"member": "Ge(GeH₃)₃–GeH₃", "ωB97M-V": 169.9, "PBE0-D3(BJ)": 178.3, "r²SCAN-D4": 160.7, "LC-ωPBE-D3(BJ)": 185.8, "ωB97M-V in C-PCM": 164.6}], "agreement": {"margin": 4.0, "all methods": {"on_each_member's_sign": {"agree": 4, "disagree": 0}, "on_each_pair's_order": {"agree": 3, "disagree": 2, "too_close_to_tell": 1}}, "PBE0-D3(BJ) against ωB97M-V": {"on_each_member's_sign": {"agree": 4, "disagree": 0}, "on_each_pair's_order": {"agree": 3, "disagree": 0, "too_close_to_tell": 3}, "mean_difference": 5.33, "mean_absolute_difference_as_percent_of_the_mean_size": 3.8, "mean_absolute_difference_in_changes_between_members_as_percent_of_their_mean_size": 19.8}, "r²SCAN-D4 against ωB97M-V": {"on_each_member's_sign": {"agree": 4, "disagree": 0}, "on_each_pair's_order": {"agree": 3, "disagree": 2, "too_close_to_tell": 1}, "mean_difference": -12.8, "mean_absolute_difference_as_percent_of_the_mean_size": 9.2, "mean_absolute_difference_in_changes_between_members_as_percent_of_their_mean_size": 35.1}, "LC-ωPBE-D3(BJ) against ωB97M-V": {"on_each_member's_sign": {"agree": 4, "disagree": 0}, "on_each_pair's_order": {"agree": 3, "disagree": 0, "too_close_to_tell": 3}, "mean_difference": 17.9, "mean_absolute_difference_as_percent_of_the_mean_size": 12.7, "mean_absolute_difference_in_changes_between_members_as_percent_of_their_mean_size": 19.6}, "ωB97M-V in C-PCM against ωB97M-V": {"on_each_member's_sign": {"agree": 4, "disagree": 0}, "on_each_pair's_order": {"agree": 5, "disagree": 0, "too_close_to_tell": 1}, "mean_difference": -13.7, "mean_absolute_difference_as_percent_of_the_mean_size": 9.8, "mean_absolute_difference_in_changes_between_members_as_percent_of_their_mean_size": 32.0}}}]}